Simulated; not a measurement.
{"series": "Guests in ordered TiTaN₂, on the Ti site", "what_changes": "the guest", "about": "These values are gathered from the members' own records, and the series may have further members that aren't given here. A pair of members is compared in the methods that have both. The methods disagree on it if two put it in opposite orders, each by more than any stated margin, and it's otherwise too close to tell if one is within that margin. Signs are counted likewise. A percentage is null where the mean size is within the margin. Agreement between methods doesn't show that they're right.", "quantities": [{"quantity": "the solution energy from the guest's element, with the replaced atom going to its own pure element, in eV", "methods_and_checks": ["Calculated in the DFT code at 0 K, at r²SCAN's structures, which began from a learned potential's search. The other methods are single points. These solution energies haven't been checked against measurements."], "members": [{"member": "Li", "r²SCAN": -0.04, "PBEsol": 0.68, "RPBE": 0.08, "optB86b-vdW": 0.46}, {"member": "Be", "r²SCAN": 1.74, "PBEsol": 2.43, "RPBE": 1.83, "optB86b-vdW": 2.18}, {"member": "Na", "r²SCAN": 1.55, "PBEsol": 2.21, "RPBE": 1.79, "optB86b-vdW": 1.96}, {"member": "Mg", "r²SCAN": 0.62, "PBEsol": 1.11, "RPBE": 0.75, "optB86b-vdW": 0.91}, {"member": "Al", "r²SCAN": 1.42, "PBEsol": 1.72, "RPBE": 1.45, "optB86b-vdW": 1.58}, {"member": "Si", "r²SCAN": 3.62, "PBEsol": 3.45, "RPBE": 3.38, "optB86b-vdW": 3.58}, {"member": "V", "r²SCAN": 1.2, "PBEsol": 1.76, "RPBE": 1.5, "optB86b-vdW": 1.69}, {"member": "Cr", "r²SCAN": 2.4, "PBEsol": 3.1, "RPBE": 2.64, "optB86b-vdW": 2.96}, {"member": "Mn", "r²SCAN": 2.28, "PBEsol": 3.33, "RPBE": 2.64, "optB86b-vdW": 3.12}, {"member": "Fe", "r²SCAN": 3.12, "PBEsol": 3.81, "RPBE": 3.19, "optB86b-vdW": 3.6}, {"member": "Co", "r²SCAN": 3.12, "PBEsol": 4.17, "RPBE": 3.48, "optB86b-vdW": 3.95}, {"member": "Ni", "r²SCAN": 3.31, "PBEsol": 3.9, "RPBE": 3.26, "optB86b-vdW": 3.71}, {"member": "Cu", "r²SCAN": 3.69, "PBEsol": 4.32, "RPBE": 3.71, "optB86b-vdW": 4.12}, {"member": "Zn", "r²SCAN": 3.33, "PBEsol": 3.78, "RPBE": 3.38, "optB86b-vdW": 3.67}, {"member": "Ga", "r²SCAN": 3.98, "PBEsol": 4.22, "RPBE": 3.93, "optB86b-vdW": 4.2}, {"member": "Ge", "r²SCAN": 5.6, "PBEsol": 5.4, "RPBE": 5.19, "optB86b-vdW": 5.44}, {"member": "Nb", "r²SCAN": 1.61, "PBEsol": 1.95, "RPBE": 1.67, "optB86b-vdW": 1.86}, {"member": "Mo", "r²SCAN": 3.03, "PBEsol": 3.44, "RPBE": 3.08, "optB86b-vdW": 3.3}, {"member": "Ru", "r²SCAN": 4.5, "PBEsol": 5.18, "RPBE": 4.43, "optB86b-vdW": 4.94}, {"member": "Rh", "r²SCAN": 4.29, "PBEsol": 5.05, "RPBE": 4.27, "optB86b-vdW": 4.8}, {"member": "Pd", "r²SCAN": 4.7, "PBEsol": 5.36, "RPBE": 4.65, "optB86b-vdW": 5.14}, {"member": "Ag", "r²SCAN": 5.47, "PBEsol": 5.94, "RPBE": 5.39, "optB86b-vdW": 5.77}, {"member": "Cd", "r²SCAN": 5.12, "PBEsol": 5.7, "RPBE": 5.22, "optB86b-vdW": 5.54}, {"member": "In", "r²SCAN": 5.43, "PBEsol": 5.99, "RPBE": 5.6, "optB86b-vdW": 5.9}, {"member": "Sn", "r²SCAN": 6.56, "PBEsol": 6.87, "RPBE": 6.46, "optB86b-vdW": 6.81}, {"member": "Sb", "r²SCAN": 8.18, "PBEsol": 8.07, "RPBE": 7.67, "optB86b-vdW": 8.06}, {"member": "W", "r²SCAN": 3.79, "PBEsol": 4.08, "RPBE": 3.77, "optB86b-vdW": 3.96}, {"member": "Re", "r²SCAN": 4.8, "PBEsol": 5.18, "RPBE": 4.81, "optB86b-vdW": 5.05}, {"member": "Ir", "r²SCAN": 5.67, "PBEsol": 6.3, "RPBE": 5.49, "optB86b-vdW": 6.05}, {"member": "Pt", "r²SCAN": 5.91, "PBEsol": 6.43, "RPBE": 5.66, "optB86b-vdW": 6.23}, {"member": "Au", "r²SCAN": 7.2, "PBEsol": 7.65, "RPBE": 6.94, "optB86b-vdW": 7.45}, {"member": "Bi", "r²SCAN": 8.97, "PBEsol": 9.04, "RPBE": 8.41, "optB86b-vdW": 8.86}], "agreement": {"margin": 0.05, "PBEsol against r²SCAN": {"on_each_member's_sign": {"agree": 31, "disagree": 0, "too_close_to_tell": 1}, "on_each_pair's_order": {"agree": 472, "disagree": 15, "too_close_to_tell": 9}, "mean_difference": 0.483, "mean_absolute_difference_as_percent_of_the_mean_size": 13.0, "mean_absolute_difference_in_changes_between_members_as_percent_of_their_mean_size": 13.2}, "RPBE against r²SCAN": {"on_each_member's_sign": {"agree": 31, "disagree": 0, "too_close_to_tell": 1}, "on_each_pair's_order": {"agree": 481, "disagree": 7, "too_close_to_tell": 8}, "mean_difference": -0.0141, "mean_absolute_difference_as_percent_of_the_mean_size": 4.2, "mean_absolute_difference_in_changes_between_members_as_percent_of_their_mean_size": 10.1}, "optB86b-vdW against r²SCAN": {"on_each_member's_sign": {"agree": 31, "disagree": 0, "too_close_to_tell": 1}, "on_each_pair's_order": {"agree": 478, "disagree": 13, "too_close_to_tell": 5}, "mean_difference": 0.334, "mean_absolute_difference_as_percent_of_the_mean_size": 9.1, "mean_absolute_difference_in_changes_between_members_as_percent_of_their_mean_size": 10.2}}}]}